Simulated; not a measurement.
{"series": "Adsorption of H2S on monoclinic HfO₂(-111), beyond DFT", "what_changes": "how the surface is ended", "about": "These values are gathered from the members' own records, and the series may have further members that aren't given here. A pair of members is compared in the methods that have both. The methods disagree on it if two put it in opposite orders, each by more than any stated margin, and it's otherwise too close to tell if one is within that margin. Signs are counted likewise. A percentage is null where the mean size is within the margin. Agreement between methods doesn't show that they're right.", "quantities": [{"quantity": "adsorption energy, in eV", "methods_and_checks": ["Plane-wave PAW DFT, with one adsorbate in a periodic slab's cell. A learned potential proposed the poses, r²SCAN+rVV10 relaxed the best, and the other functionals took its lowest structure, which they relaxed again on metals and left as it was elsewhere, so another form may be lower in them. Each value is for the lowest structure found in which the adsorbate stays whole, counted from the clean slab and the free adsorbate, and is negative for binding. A member that reacted in every start, or in effect in its lowest structure, is missing. Reactions weren't searched for and no barrier was calculated, so a member with no remark on a lower product may be only metastable too. Members can also differ in their cell, as each one's coverage shows, and unlike surfaces in their slab's thickness and in how fully they're ended. The methods beyond DFT are single points on r²SCAN+rVV10's structures. The RPA takes the whole slab and PBEsol's orbitals, and rSE adds renormalised single excitations. A CCSD(T)-corrected value is RPA+rSE's on the slab, or failing that r²SCAN+rVV10's, plus CCSD(T)'s difference from it on a capped cluster."], "members": [{"member": "bare monoclinic HfO₂(-111)", "note": "0.8 per nm²; S bonded to the surface's Hf at 2.80 Å, hydrogen-bonded; the search also met a lower product of a reaction, at -1.61 eV in r²SCAN+rVV10; in r²SCAN+rVV10 its class is unchecked against measurements; in RPA+rSE its class is unchecked against measurements", "RPA+rSE": -0.89, "RPA": -0.73, "r²SCAN+rVV10": -0.9, "rev-vdW-DF2": -0.8, "RPBE-D3": -0.73, "HSE06-D3": -0.94, "ωB97M-V": -0.85}, {"member": "chlorinated monoclinic HfO₂(-111), with 2.3 terminal Cl and 6.9 bridging Cl per nm²", "note": "0.8 per nm²; no bond to the surface; in r²SCAN+rVV10 its class is unchecked against measurements; in RPA+rSE its class is unchecked against measurements", "RPA+rSE": -0.25, "RPA": -0.19, "r²SCAN+rVV10": -0.25, "rev-vdW-DF2": -0.23, "RPBE-D3": -0.24, "HSE06-D3": -0.32, "ωB97M-V": -0.27}, {"member": "fluorinated monoclinic HfO₂(-111), with 18.3 F per nm²", "note": "0.8 per nm²; S bonded to the surface's Hf at 2.94 Å, with 1 Hf–F bond of the slab opened; counted from a metastable form of the clean slab; in r²SCAN+rVV10 its class is unchecked against measurements; in RPA+rSE its class is unchecked against measurements", "RPA+rSE": -0.65, "RPA": -0.58, "r²SCAN+rVV10": -0.66, "rev-vdW-DF2": -0.52, "RPBE-D3": -0.38, "HSE06-D3": -0.72, "ωB97M-V": -0.63}, {"member": "hydroxylated monoclinic HfO₂(-111), with 2.3 terminal OH and 2.3 bridging OH per nm²", "note": "0.8 per nm²; S bonded to the surface's Hf at 2.82 Å, hydrogen-bonded; in r²SCAN+rVV10 its class is unchecked against measurements; in RPA+rSE its class is unchecked against measurements", "RPA+rSE": -0.92, "RPA": -0.77, "r²SCAN+rVV10": -0.95, "rev-vdW-DF2": -0.83, "RPBE-D3": -0.8, "HSE06-D3": -0.99, "ωB97M-V": -0.89}, {"member": "hydroxylated monoclinic HfO₂(-111), with 2.3 terminal OH, 2.3 bridging OH and 2.3 H₂O per nm²", "note": "0.8 per nm²; S bonded to the surface's Hf at 2.88 Å, hydrogen-bonded; the search also met a lower product of a reaction, at -0.81 eV in r²SCAN+rVV10; in r²SCAN+rVV10 its class is unchecked against measurements; in RPA+rSE its class is unchecked against measurements", "RPA+rSE": -0.67, "RPA": -0.53, "r²SCAN+rVV10": -0.69, "rev-vdW-DF2": -0.59, "RPBE-D3": -0.52, "HSE06-D3": -0.72, "ωB97M-V": -0.65}], "agreement": {"margin": 0.05, "all methods": {"on_each_member's_sign": {"agree": 5, "disagree": 0}, "on_each_pair's_order": {"agree": 8, "disagree": 0, "too_close_to_tell": 2}}, "RPA against RPA+rSE": {"on_each_member's_sign": {"agree": 5, "disagree": 0}, "on_each_pair's_order": {"agree": 8, "disagree": 0, "too_close_to_tell": 2}, "mean_difference": 0.116, "mean_absolute_difference_as_percent_of_the_mean_size": 17.2, "mean_absolute_difference_in_changes_between_members_as_percent_of_their_mean_size": 17.7}, "r²SCAN+rVV10 against RPA+rSE": {"on_each_member's_sign": {"agree": 5, "disagree": 0}, "on_each_pair's_order": {"agree": 8, "disagree": 0, "too_close_to_tell": 2}, "mean_difference": -0.014, "mean_absolute_difference_as_percent_of_the_mean_size": 2.1, "mean_absolute_difference_in_changes_between_members_as_percent_of_their_mean_size": 4.4}, "rev-vdW-DF2 against RPA+rSE": {"on_each_member's_sign": {"agree": 5, "disagree": 0}, "on_each_pair's_order": {"agree": 8, "disagree": 0, "too_close_to_tell": 2}, "mean_difference": 0.082, "mean_absolute_difference_as_percent_of_the_mean_size": 12.1, "mean_absolute_difference_in_changes_between_members_as_percent_of_their_mean_size": 14.6}, "RPBE-D3 against RPA+rSE": {"on_each_member's_sign": {"agree": 5, "disagree": 0}, "on_each_pair's_order": {"agree": 8, "disagree": 0, "too_close_to_tell": 2}, "mean_difference": 0.142, "mean_absolute_difference_as_percent_of_the_mean_size": 21.0, "mean_absolute_difference_in_changes_between_members_as_percent_of_their_mean_size": 35.4}, "HSE06-D3 against RPA+rSE": {"on_each_member's_sign": {"agree": 5, "disagree": 0}, "on_each_pair's_order": {"agree": 8, "disagree": 0, "too_close_to_tell": 2}, "mean_difference": -0.062, "mean_absolute_difference_as_percent_of_the_mean_size": 9.2, "mean_absolute_difference_in_changes_between_members_as_percent_of_their_mean_size": 3.8}, "ωB97M-V against RPA+rSE": {"on_each_member's_sign": {"agree": 5, "disagree": 0}, "on_each_pair's_order": {"agree": 8, "disagree": 0, "too_close_to_tell": 2}, "mean_difference": 0.018, "mean_absolute_difference_as_percent_of_the_mean_size": 3.8, "mean_absolute_difference_in_changes_between_members_as_percent_of_their_mean_size": 8.2}}}]}